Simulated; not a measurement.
{"reaction": "Sc(N(CH3)2)3 + CH3 → Sc(CH3NCH2)(N(CH3)2)2 + CH4", "what": "Abstraction in the gas: CH3 takes H from C.", "about": "One reaction of two uncharged molecules in the gas. The first is a precursor for atomic layer or chemical vapour deposition, a fragment of one or the product of its earlier exchanges, and the other a co-reactant, etchant, by-product or radical that it may meet. Such reactions run where doses overlap, and are only analogues of those on a surface. The reaction was listed by rule, so the same pair may react faster in another way, and its molecules may never have been made. Each is taken as a monomer, though some, such as BH3 and many of Al's, dimerise. Formulas show which atoms are joined, and no multiple bonds.", "method": {"program": "PySCF 2.15.1, in Gaussian basis sets with density fitting. Elements beyond Kr have scalar-relativistic core potentials, and lighter ones no relativity.", "search": "The learned potential OrbMol-v2 searched each molecule's shapes, conformers and spins. It sought the path from random guesses with the bonds half made, and by drawing the free molecules together, and followed each saddle down on both sides. Isomers of one complex are taken to interconvert freely.", "structures": "The lowest few forms of each molecule and the lowest path's saddles were relaxed in ωB97X-D3(BJ), in def2-TZVP with def2-SVP on C and H. So were that path's intermediates, and the reactants' complex and the deepest one where the potential binds them by over 34 kJ/mol, in one whole spin. That functional also gave the harmonic vibrations (by finite differences), the dipoles, the Mayer bond orders and the Hirshfeld charges, whose free atoms are spherical, spin-restricted Hartree–Fock ones.", "energies": "Single points on those structures in def2-TZVPD, with no counterpoise correction. ωB97M-V is the main method, and each molecule has the spin that is lowest in it. Open shells are unrestricted, and so is a singlet saddle, pair's complex or molecule with a partly filled d shell, where ωB97X-D3(BJ) finds that lower. Those states were tested for stability only in that functional, from which the others start. The d⁰ molecules of Cr, Ru and Os were tested too, unless a doubt says otherwise, but are taken as open shells only where all four functionals prefer that by 8 kJ/mol or more, since exact exchange favours it. Other singlet molecules are restricted and untested. r²SCAN has no exact exchange, and usually puts barriers too low. Spin–orbit coupling is left out, but for the levels of free O, OH and halogen atoms, which are from separate first-order PBE0 runs in our DFT code.", "thermal_terms": "Ideal gases at 1 bar, of rigid rotors with unscaled harmonic vibrations, each in one conformer. The entropy of modes under about 100 cm⁻¹ is damped by Grimme's formula. All the methods share these terms.", "rates": "Transition-state theory from the free reactants over each saddle, with Eckart's tunnelling. That is in series with their meeting, as hard spheres 5 Å across, and with the products' parting, by detailed balance with such a meeting (or for a single product, with its falling apart at kT/h). They're forward rates, in the limit of high pressure, with any complex in a steady state. An error of 10 kJ/mol changes one eightfold at 300 °C. The shared entropies' error can be tenfold too, and isn't in the spread."}, "known_errors": ["Against measurements on small molecules, ωB97M-V missed three of our five marks. Its reaction enthalpies are off by 7 kJ/mol on average (8%) in 27 cases with no transition metal, which passed, and by 20 (24%) in 14 with one, which missed. Its 16 rates of abstraction are off threefold on average, which passed. Its 12 other rates are off twentyfold, and their changes between like cases by 106%, which missed. The worst are its only two of transition metals: Ti(NMe2)4 with NH3 is ten million times too slow, for no known reason, and Fe(CO)4 with H2, which changes spin, 20,000 times too fast. Its 20 activation energies are off by 7 kJ/mol (42%), which missed. In that order CCSD(T), which lacks that Ti case, is off by 6%, 16%, elevenfold, eightfold and 21%. Four more cases have no calculated rate. Nearly all the rates are of silanes and germanes, and none is of Mo, W, Ru, Rh or Ir, nor of an exchange between centres, a silylation, an addition to an oxo or a transfer of O.", "In 47 random cases with a rate, most of them small, a separate search from other random starts gave one over ten times higher in 1 (2%), by 300,000 times, and over ten times lower in 2.", "DFT refines only the potential's lowest saddle for a stage, unless that fails. "], "molecules": {"Sc(N(CH3)2)3": {"spin": "singlet", "reacting_bonds": ["C–H 1.11 Å, order 0.95"], "charges_e": ["Sc +0.68", "C -0.07"], "dipole_D": 0.02, "symmetry_number": 6}, "CH3": {"spin": "doublet", "dipole_D": 0.0, "symmetry_number": 6}, "Sc(CH3NCH2)(N(CH3)2)2": {"spin": "doublet", "charges_e": ["Sc +0.60"], "dipole_D": 0.98, "symmetry_number": 1}, "CH4": {"spin": "singlet", "reacting_bonds": ["C–H 1.10 Å, order 1.00"], "dipole_D": 0.0, "symmetry_number": 12}}, "reaction_enthalpy_at_298_K_kJ_mol": {"ωB97M-V": -99.3, "PW6B95-D3(BJ)": -108.0, "PBE0-D3(BJ)": -97.9, "r²SCAN-D4": -96.7, "range": "11.3 kJ/mol, 11% of their mean size", "signs": "agree"}, "of_which_zero_point_kJ_mol": 5.7, "reaction_entropy_at_298_K_J_mol_K": 4.9, "ωB97M-V_reaction_free_energy_at_1_bar_kJ_mol": {"100 °C": -101.0, "200 °C": -101.3, "300 °C": -101.5, "400 °C": -101.6}, "paths": [{"whole_spin": "doublet", "tries": 224, "path": "The lowest found. A lower one may exist.", "stages": [{"saddle_between": "the reactants' complex and the products' complex, by descents on the potential, whose saddle is like this one", "imaginary_mode_cm-1": "403i", "enthalpy_over_the_free_reactants_at_298_K_kJ_mol": {"ωB97M-V": 7.9, "PW6B95-D3(BJ)": -9.8, "PBE0-D3(BJ)": -11.7, "r²SCAN-D4": -20.6, "range": "28.5 kJ/mol, 228% of their mean size", "signs": "differ"}, "of_which_zero_point_kJ_mol": 0.2, "entropy_at_298_K_J_mol_K": -132.9, "parting": ["C–H 1.25 Å, order 0.62"], "forming": ["C–H 1.72 Å, order 0.25"], "other_bonds_between_the_two": ["Sc–C 2.37 Å, order 0.62"], "charge_on_the_first_reactants_atoms_e": 0.13, "spin_on_them": 0.78, "structure_Å": "Sc 0.00 0.00 0.00; C 0.01 2.56 -0.38; H -0.53 3.52 -0.46; H 0.95 2.56 -0.95; H -0.66 1.74 -1.07; N 0.13 1.99 0.88; C -0.74 2.52 1.91; H -0.44 3.56 2.17; H -1.79 2.56 1.58; H -0.67 1.91 2.82; C 1.74 -1.97 -1.30; H 0.72 -2.39 -1.31; H 2.38 -2.70 -0.77; H 2.09 -1.94 -2.36; N 1.74 -0.66 -0.68; C 3.06 -0.06 -0.63; H 3.78 -0.69 -0.06; H 3.49 0.09 -1.64; H 3.02 0.92 -0.13; C -2.32 -0.86 1.56; H -3.10 -1.57 1.21; H -2.44 -0.75 2.66; H -2.57 0.12 1.11; N -0.98 -1.26 1.18; C -0.62 -2.55 1.73; H -1.30 -3.36 1.38; H -0.64 -2.56 2.83; H 0.41 -2.82 1.41; C -1.46 0.42 -1.82; H -2.50 0.61 -1.53; H -1.33 -0.67 -1.93; H -1.26 0.88 -2.80"}], "lowest_complexes_found": [{"what": "the reactants' complex", "enthalpy_over_the_free_reactants_at_298_K_kJ_mol": {"ωB97M-V": -64.2, "PW6B95-D3(BJ)": -80.4, "PBE0-D3(BJ)": -77.6, "r²SCAN-D4": -84.0, "range": "19.8 kJ/mol, 26% of their mean size", "signs": "agree"}, "entropy_at_298_K_J_mol_K": -131.7, "parting": ["C–H 1.11 Å, order 0.94"], "forming": ["C–H 2.92 Å, order 0.00"], "other_bonds_between_the_two": ["Sc–C 2.23 Å, order 0.97"], "charge_on_the_first_reactants_atoms_e": 0.31, "spin_on_them": 1.0}]}], "rates": {"°C": [100, 200, 300, 400], "log10_rate_constant_cm3_per_molecule_and_s": {"ωB97M-V": [-14.5, -14.2, -13.9, -13.8], "PW6B95-D3(BJ)": [-12.1, -12.3, -12.4, -12.4], "PBE0-D3(BJ)": [-11.8, -12.0, -12.2, -12.3], "r²SCAN-D4": [-10.6, -11.1, -11.4, -11.6], "range": [3.9, 3.1, 2.5, 2.2]}, "ωB97M-V_log10_chance_per_collision": [-5.3, -5.0, -4.8, -4.7], "ωB97M-V_limited_at_300_°C_by": "a saddle", "ωB97M-V_tunnelling_factor_at_the_highest_saddle": [1.1, 1.1, 1.0, 1.0]}, "run_times": ["search over shapes, conformers and spins, with the learned potential OrbMol-v2, 2 runs (27 to 28 atoms): 89 to 118 s each on 16 vCPUs (AMD EPYC).", "ωB97X-D3(BJ) relaxations and vibrations, and single points in four functionals, in PySCF, 2 runs (27 to 28 atoms): 1,574 to 2,967 s each on 16 vCPUs (AMD EPYC).", "search over shapes, conformers and spins, with the learned potential OrbMol-v2, 2 runs (4 to 5 atoms): 9 to 13 s each on 4 vCPUs (AMD EPYC, Intel Xeon).", "ωB97X-D3(BJ) relaxations and vibrations, and single points in four functionals, in PySCF, 2 runs (4 to 5 atoms): 15 to 17 s each on 4 vCPUs (AMD EPYC).", "search for a reaction's path, with the learned potential OrbMol-v2, 2 runs (32 atoms): 1,387 to 1,500 s each on 16 vCPUs (AMD EPYC).", "ωB97X-D3(BJ) saddle search and vibrations, and single points in four functionals, in PySCF (32 atoms): 5,435 s on 16 vCPUs (AMD EPYC).", "ωB97X-D3(BJ) relaxation of a complex, its vibrations, and single points in four functionals, in PySCF (32 atoms): 5,948 s on 16 vCPUs (AMD EPYC)."]}